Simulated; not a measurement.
{"film": "amorphous In–Zn oxide (In:Zn = 1:3)", "defect": "one Cl in place of an O", "method": "Plane-wave PAW DFT in our DFT code, at the one k-point (¼, ¼, ¼) and at the film's own fixed lattice. r²SCAN found the structures, with the middle of a smooth cutoff at 330 eV in the searches and then at 540 eV. HSE06, DD-PBE0 and HISS are single points at those structures, at 510 eV. DD-PBE0 has 1/ε∞ = 0.252 of exact exchange, by the film's calculated ε∞, and HISS is a double range-separated hybrid. An even number of electrons was relaxed without spin, and then tested for a lower magnetic state in r²SCAN, but not in the hybrids. \"HSE06, relaxed\" is no single point, but has each structure converged again in HSE06. At each charge DFT relaxed starting structures about the site. Where a first round of those gave a form of the wanted sort, with an even number of electrons, a learned potential proposed more. The lowest form of that sort was taken, which needn't be the lowest in the cell. Where hops were searched, it then settled, step by step, into any lower minimum that it reaches with its charge kept, either over less than 0.2 eV or, if that minimum is no hop away, by a way no higher than its lowest hop. The film wasn't annealed about it. At +1 it's the ion Cl⁻ at the chosen O's site, or within 2.5 Å of it. At −1, r²SCAN searched for a form that traps two further electrons on metals, of which one lies within 4.2 Å of that site or of the ion. Where there is none, or the level (+1/−1) lies over the conduction edge, it's a shallow donor as far as this search shows, and any such trap is at most metastable. Its starts had the ion at or beside its site, so that form and level are for an ion that has had no time to diffuse away. Parting into a neutral vacancy and a distant ion is often lower, and is estimated apart, where both were calculated. That adds the vacancy's formation energy to that of the added ion that is its cell's lowest in r²SCAN, with no interaction or barrier. Charge 0 wasn't searched, since all three traps of one electron that we tested gave it to the band in a larger cell. A hop moves the defect by over 1.5 Å, or changes which anions are bonded to each other. It keeps its charge all the way, and in r²SCAN has a barrier back of at least 0.15 eV. Ways on which the charge leaves for a band weren't aimed at, and don't count. A move of under 2.5 Å counts only if the ion both loses a metal and gains one. Changing places with an O was hardly searched. A hop may only cross the void that it's in, and leaving that can take several times as much, so the lowest doesn't show how mobile it is. Its hops were aimed at places between the film's atoms. Most leave its own site vacant, though an O may move in. Those by way of a second vacancy, which may be far lower, weren't searched. A hop's barrier is r²SCAN's highest saddle over the start, with no zero-point energy or correction for images. Where it has several, those within 0.1 eV of that one were tested too, and some lower ones, as where its prefactor is large. Its rate adds the waiting time over any of them that lengthens the wait by a quarter or more in some method. An untested one may still be the slowest. A rate is along that one way, and counts no time in any minimum but the start. A hop's end may fall further. A single hop may be undone, so these aren't the activation energies of diffusion. Rates are from harmonic transition-state theory with quantum modes and no thermal expansion, times Skodje and Truhlar's tunnelling factor for a parabolic barrier. A prefactor is one saddle's rate divided by exp(−barrier/kT), so it includes the zero-point energy, which the barrier leaves out. Every method's rate has r²SCAN's prefactor, in which any other mode within 15 cm⁻¹ of zero counts as 15. A hop is a site's lowest of its sort in r²SCAN, even where the defect would sooner ionise. A site has no value where none of that sort was converged, and may have none where its search suggests a lower one, so those that have one needn't be typical. Nor has it one in a method in which the hop is shallow, with a filled level at its start or a counted saddle over the conduction edge or within 0.3 eV of it. Of a site's hops that end with the same sort of bonds among anions, only the lowest counts, and none does where a lower way was left unjoined. Two sites that lead to one form and hop count once. Each quantity is over the sites that have it in all the methods shown, if there are at least four, and a method that lacks over a fifth of its sites isn't shown. Any groups are by the metals about the defect's anion at the start.", "film's_making": "The film is modelled by 7 cubic, periodic and stoichiometric cells of 153 atoms, with no surface and no hydrogen of their own. A learned potential cooled each from a melt, at 30 K/ps from 1,900 to 700 K, at no pressure. Most compositions were cooled more slowly, but those like this one then tend to crystallise. 3 more of this film's cells were dropped for beginning to crystallise. r²SCAN relaxed the cells to zero pressure, though a cube keeps a shear stress of about 1 GPa, and aged them: it put a vacancy (neutral, and +2) or a proton at each O, or a hydride beside each metal atom, relaxed, undid that and relaxed again, and kept any form that was over 0.04 eV lower with no O–O or metal–metal bond. A wider search can still find lower ones. A sputtered or ALD film isn't made so, and its structure may differ.", "known_errors": {"hops": "At 14 sites of seven such defects in two compositions, r²SCAN's search was repeated with about twice the starts and paths. Two, of F and Cl in an O's place, found lower starts and hadn't ended. Of the others' 14 lowest barriers, eight stayed within 0.05 eV, and six fell, by 3 to 23%, so a lower hop is often missed. Converged again in cells four times as large, in r²SCAN at the lower cutoff, 13 barriers moved by 0.06 eV (root mean square; 4% of their mean), and one of them by about 20%. Another, which moves 26 atoms, didn't converge there. At the same structures, 94 r²SCAN barriers, none of them O₂'s, differed in VASP by 0.05 eV (root mean square; 4% of their mean), and the oxide ion's by 9%. Against the RPA at the same structures, 131 barriers of F, Cl, N₂ and the oxide ion differed by 8% in r²SCAN, 4% in HSE06, 5% in DD-PBE0 and 14% in HISS (root mean squares, over their mean of 1.3 eV). These defects' prefactors weren't tested, and nor was the harmonic approximation."}, "lab_check": {"hops": "We know of no measured barrier or rate that is surely this defect's, so these values are unchecked."}, "density_g/cm³": 6.03, "sites": "7 in 7 cells, each an O that was chosen at random, apart from its cell's others", "sites_at_which_a_hop_was_found,_by_charge": {"+1": 7}, "the barrier of the lowest hop found at charge +1 (Cl moves to another place), in eV": {"sites": 6, "mean": {"r²SCAN": 1.91, "HSE06": 1.97, "DD-PBE0": 1.97, "HISS": 2.02, "HSE06, relaxed": 1.97}, "standard_deviation": {"r²SCAN": 0.83, "HSE06": 0.84, "DD-PBE0": 0.84, "HISS": 0.9, "HSE06, relaxed": 0.84}, "least": {"r²SCAN": 0.47, "HSE06": 0.58, "DD-PBE0": 0.58, "HISS": 0.69, "HSE06, relaxed": 0.59}, "most": {"r²SCAN": 2.76, "HSE06": 2.88, "DD-PBE0": 2.88, "HISS": 2.99, "HSE06, relaxed": 2.88}}, "log10 of the rate per second of the lowest hop found at charge +1 (Cl moves to another place), at 100 °C": {"sites": 6, "mean": {"r²SCAN": -13.1, "HSE06": -14.0, "DD-PBE0": -14.0, "HISS": -14.6, "HSE06, relaxed": -13.9}, "standard_deviation": {"r²SCAN": 11.0, "HSE06": 11.0, "DD-PBE0": 11.0, "HISS": 11.7, "HSE06, relaxed": 11.0}}, "log10 of the rate per second of the lowest hop found at charge +1 (Cl moves to another place), at 250 °C": {"sites": 6, "mean": {"r²SCAN": -5.6, "HSE06": -6.3, "DD-PBE0": -6.3, "HISS": -6.7, "HSE06, relaxed": -6.2}, "standard_deviation": {"r²SCAN": 7.8, "HSE06": 7.8, "DD-PBE0": 7.8, "HISS": 8.2, "HSE06, relaxed": 7.8}}, "log10 of the rate per second of the lowest hop found at charge +1 (Cl moves to another place), at 400 °C": {"sites": 6, "mean": {"r²SCAN": -1.5, "HSE06": -2.0, "DD-PBE0": -2.0, "HISS": -2.3, "HSE06, relaxed": -1.9}, "standard_deviation": {"r²SCAN": 6.1, "HSE06": 6.0, "DD-PBE0": 6.0, "HISS": 6.3, "HSE06, relaxed": 6.0}}}